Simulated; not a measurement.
{"property": "how strain changes a point defect's energies", "host": "3C-SiC", "formula": "SiC", "defect": "O on a site of C paired with P on a site of Si", "symbol": "O_C–P_Si", "method": "Plane-wave PAW DFT, in a supercell of 256 sites with one k-point away from Γ, Gaussian smearing of 0.01 eV and no symmetry, at 0 K and without vibrations, dispersion or spin–orbit coupling. Each charge starts from its own lowest site, structure and spin, which a search of many sites, rebonded shapes and random moves had found in r²SCAN and HSE06, without strain and with an older build. HSE06 relaxed the atoms to 0.005 eV/Å without strain, and to 0.01 at each strain of the series. DD-r²SCAN and r²SCAN each moved the atoms again, without strain. Each method has its own lattice and elastic constants, and its cutoff's middle is 510 eV in HSE06, 570 eV in DD-r²SCAN and 570 eV in r²SCAN. DD-r²SCAN is a dielectric-dependent global hybrid on r²SCAN, whose 15.3% of exact exchange is the inverse of r²SCAN's optical permittivity. G₀W₀ gives only the slope of the host's gap, on r²SCAN's orbitals and lattice and among 6×6×6 k-points. Each relaxed cell was searched for lower electronic states, with an open shell's net spin held. A strained one starts from the unstrained structure and magnetic order, so another form may come lower under strain. Dipoles come from the stress less the perfect supercell's, averaged over the defect's own symmetry. Charged formation energies have Kumagai and Oba's correction, with r²SCAN's static permittivity and its slope in the strain. Their dipoles take the band edge's own slope, in place of the program's estimated offset.", "known_error": "Against measurements, and as a share of their mean size, HSE06 missed the volumes of 12 dopants in Si, Ge, GaAs and diamond by 20% on average, the pressure shifts of 16 levels in Si, Ge, GaAs and InP by 19%, and the traceless dipoles of 6 defects in Si and diamond by 26%, with every clear sign right. Most of those levels' shifts are largely the band's own. No other host was checked, and so no oxide or nitride.", "definitions": "Strain and stress are positive in tension. The conventional cell's a lies along x and its b in the plane of x and y, and tensors are listed as xx, yy, zz, yz, xz and xy. The elastic dipole is minus the formation energy's slope in the strain, with the atoms' chemical potentials fixed. The relaxation volume is that energy's slope in the pressure, where 1 Å³ is 6.24 meV/GPa. It's the crystal's change of volume at a fixed number of sites. An atom's listed neighbours are only its nearest, and may leave out bonds that are over about a tenth longer. A charged defect's values depend on where its electrons go, and have the Fermi level tied to the valence band's top unless they name the conduction band. Where a strain splits either edge, dipoles and slopes take its mean, while the series takes the highest valence state and the lowest conduction one. Under biaxial strain the crystal is a film on the named plane with a free face, and under uniaxial stress a bar along the named direction with free sides, both by linear elasticity. Slopes are for the printed orientation under each equivalent plane or direction. The series takes at each sign the one that lowers the energy most, as if the defect could turn. Each charge is oriented and turned by itself, so the difference of two charges' printed slopes needn't be a level's.", "notes": ["At the charge +3: In the search this pair lay above its separated parts at every Fermi level, so it isn't bound, and would last only while they can't move.", "At the charge +2: In the search this pair lay above its separated parts at every Fermi level, so it isn't bound, and would last only while they can't move."], "host_crystal": {"space_group": "F-43m", "a_b_c_Å": {"HSE06": [4.349, 4.349, 4.349], "DD-r²SCAN": [4.344, 4.344, 4.344], "r²SCAN": [4.357, 4.357, 4.357]}, "volume_per_atom_Å3": {"HSE06": 10.28, "DD-r²SCAN": 10.25, "r²SCAN": 10.34}, "bulk_modulus_GPa": {"HSE06": 232, "DD-r²SCAN": 235, "r²SCAN": 226}, "elastic_constants_in_HSE06_GPa": {"C11": 416, "C12": 140, "C44": 259}, "band_gap_eV": {"HSE06": 2.22, "DD-r²SCAN": 2.6, "r²SCAN": 1.72}, "gap_under_pressure_meV_per_GPa": {"HSE06": -2.6, "DD-r²SCAN": -1.9, "r²SCAN": -2.8, "G₀W₀": -0.7}, "dipole_to_add_per_unit_charge_for_the_conduction_band_in_HSE06_eV": [-0.6, -0.6, -0.6, 0.0, 0.0, 0.0]}, "states": [{"charge": 3, "net_spin_μB": 0, "structure_in_HSE06": {"point_group_within_0.04_Å": "3m", "in_words": "One O has 3 Si at 1.89 Å, and lies 0.21 Å from a site of C, which in the perfect crystal has 4 neighbours at a mean 1.88 Å. One P has 3 C at 1.73 Å, and lies 0.37 Å from a site of Si, which in the perfect crystal has 4 neighbours at a mean 1.88 Å.", "nearest_atoms_Å": ["O 0.71 -0.71 -0.71", "P -0.71 0.71 0.71", "C -1.55 -0.54 1.55", "C -1.55 1.55 -0.54", "C 0.54 1.55 1.55", "Si 1.73 0.51 -1.73", "Si 1.73 -1.73 0.51", "Si -0.51 -1.73 -1.74"]}, "Bader_charges_and_volumes_in_HSE06": "O -1.65 e and 12.7 Å³; P +2.56 e and 7.1 Å³; the perfect host's C -2.86 e and 16.3 Å³; the perfect host's Si +2.86 e and 4.3 Å³", "elastic_dipole_eV": {"HSE06": [-2.5, -2.5, -2.5, 4.5, -4.5, -4.5], "DD-r²SCAN": [-2.5, -2.5, -2.5, 4.7, -4.7, -4.7], "r²SCAN": [-1.5, -1.5, -1.5, 4.6, -4.6, -4.6]}, "relaxation_volume_Å3": {"HSE06": -1.7, "DD-r²SCAN": -1.7, "r²SCAN": -1.1}, "relaxation_volume_with_the_Fermi_level_at_the_conduction_band_Å3": {"HSE06": -2.9, "DD-r²SCAN": -2.6, "r²SCAN": -2.4}, "slopes_of_the_formation_energy": {"meV_per_%_of_biaxial_strain": {"(0 0 1), (0 1 0), (1 0 0)": {"HSE06": 33, "DD-r²SCAN": 34, "r²SCAN": 21}}, "meV_per_%_of_strain_under_uniaxial_stress": {"[1 1 0], [0 1 -1], [1 0 1]": {"HSE06": 59, "DD-r²SCAN": 62, "r²SCAN": 54}, "[1 -1 0], [1 0 -1], [0 1 1]": {"HSE06": -25, "DD-r²SCAN": -27, "r²SCAN": -32}}}}, {"charge": 2, "net_spin_μB": 1, "structure_in_HSE06": {"point_group_within_0.04_Å": "3m", "in_words": "One P has 3 C at 1.78 Å, and lies 0.32 Å from a site of Si, which in the perfect crystal has 4 neighbours at a mean 1.88 Å. One O has 3 Si at 1.84 to 1.85 Å, and lies 0.39 Å from a site of C, which in the perfect crystal has 4 neighbours at a mean 1.88 Å. The largest moments, in μB, are 0.42 on P.", "nearest_atoms_Å": ["P -0.75 -0.75 -0.75", "O 0.75 0.75 0.75", "C -1.67 -1.67 0.47", "C -1.67 0.47 -1.67", "C 0.47 -1.67 -1.67", "Si 1.68 1.68 -0.55", "Si 1.68 -0.55 1.68", "Si -0.55 1.68 1.68"]}, "Bader_charges_and_volumes_in_HSE06": "P +1.98 e and 9.4 Å³; O -1.70 e and 12.4 Å³", "elastic_dipole_eV": {"HSE06": [-0.8, -0.8, -0.8, 7.0, 7.0, 7.0], "DD-r²SCAN": [-0.8, -0.8, -0.8, 7.3, 7.3, 7.3], "r²SCAN": [-0.3, -0.3, -0.3, 7.0, 7.0, 7.0]}, "relaxation_volume_Å3": {"HSE06": -0.5, "DD-r²SCAN": -0.6, "r²SCAN": -0.2}, "relaxation_volume_with_the_Fermi_level_at_the_conduction_band_Å3": {"HSE06": -1.4, "DD-r²SCAN": -1.2, "r²SCAN": -1.1}, "slopes_of_the_formation_energy": {"meV_per_%_of_biaxial_strain": {"(0 0 1), (0 1 0), (1 0 0)": {"HSE06": 10, "DD-r²SCAN": 11, "r²SCAN": 4}}, "meV_per_%_of_strain_under_uniaxial_stress": {"[1 1 0], [0 1 1], [1 0 1]": {"HSE06": -61, "DD-r²SCAN": -63, "r²SCAN": -63}, "[1 -1 0], [1 0 -1], [0 1 -1]": {"HSE06": 72, "DD-r²SCAN": 74, "r²SCAN": 68}}}}, {"charge": 1, "net_spin_μB": 0, "structure_in_HSE06": {"point_group_within_0.04_Å": "3m", "in_words": "One P has 3 C at 1.83 Å, and lies 0.17 Å from a site of Si, which in the perfect crystal has 4 neighbours at a mean 1.88 Å. One O has 3 Si at 1.80 to 1.81 Å, and lies 0.59 Å from a site of C, which in the perfect crystal has 4 neighbours at a mean 1.88 Å.", "nearest_atoms_Å": ["P -0.76 -0.76 -0.76", "O 0.76 0.76 0.76", "Si 1.57 1.57 -0.63", "Si 1.57 -0.63 1.57", "Si -0.63 1.57 1.57", "C -1.79 -1.79 0.36", "C -1.79 0.36 -1.79", "C 0.36 -1.79 -1.79"]}, "Bader_charges_and_volumes_in_HSE06": "P +1.47 e and 11.4 Å³; O -1.75 e and 11.9 Å³", "elastic_dipole_eV": {"HSE06": [0.6, 0.6, 0.6, 9.3, 9.3, 9.3], "DD-r²SCAN": [0.6, 0.6, 0.6, 9.6, 9.6, 9.6], "r²SCAN": [0.9, 0.9, 0.9, 9.2, 9.2, 9.2]}, "relaxation_volume_Å3": {"HSE06": 0.4, "DD-r²SCAN": 0.4, "r²SCAN": 0.6}, "relaxation_volume_with_the_Fermi_level_at_the_conduction_band_Å3": {"HSE06": 0.0, "DD-r²SCAN": 0.1, "r²SCAN": 0.2}, "slopes_of_the_formation_energy": {"meV_per_%_of_biaxial_strain": {"(0 0 1), (0 1 0), (1 0 0)": {"HSE06": -7, "DD-r²SCAN": -9, "r²SCAN": -12}}, "meV_per_%_of_strain_under_uniaxial_stress": {"[1 1 0], [0 1 1], [1 0 1]": {"HSE06": -91, "DD-r²SCAN": -94, "r²SCAN": -93}, "[1 -1 0], [1 0 -1], [0 1 -1]": {"HSE06": 83, "DD-r²SCAN": 85, "r²SCAN": 80}}}}], "levels": [{"transition": "(+3/+2)", "notes": ["In r²SCAN it lies outside the gap."], "above_the_valence_band_eV": {"HSE06": 0.3, "DD-r²SCAN": 0.38, "r²SCAN": -0.07}, "growth_of_its_distance_from_the_valence_band_meV_per_GPa": {"HSE06": 7, "DD-r²SCAN": 7, "r²SCAN": 5}, "growth_of_its_distance_from_the_conduction_band_meV_per_GPa": {"HSE06": -10, "DD-r²SCAN": -9, "r²SCAN": -8}}, {"transition": "(+2/+1)", "above_the_valence_band_eV": {"HSE06": 1.02, "DD-r²SCAN": 1.21, "r²SCAN": 0.68}, "growth_of_its_distance_from_the_valence_band_meV_per_GPa": {"HSE06": 6, "DD-r²SCAN": 6, "r²SCAN": 5}, "growth_of_its_distance_from_the_conduction_band_meV_per_GPa": {"HSE06": -8, "DD-r²SCAN": -8, "r²SCAN": -8}}], "agreement_of_the_methods": "Each of the defect's volumes and slopes has 3 methods. Of the 16 that aren't close to zero, they agree on every sign, and their range is a median 16% of the largest size. They agree on the order of the charges' volumes.", "series_in_HSE06": {"hydrostatic_pressure": {"volume_change_%": [-1.5, 0.0, 1.5], "pressure_GPa": [3.59, 0.0, -3.37], "band_gap_eV": [2.214, 2.224, 2.232], "charge_+3": {"change_in_formation_energy_meV": [-36, 0, 31], "the_same_at_the_conduction_band_meV": [-65, 0, 56], "mean_distance_from_O_to_its_3_nearest_Si_Å": [1.89, 1.894, 1.899], "mean_distance_from_P_to_its_3_nearest_C_Å": [1.72, 1.726, 1.732]}, "charge_+2": {"change_in_formation_energy_meV": [-12, 0, 9], "the_same_at_the_conduction_band_meV": [-31, 0, 26], "mean_distance_from_P_to_its_3_nearest_C_Å": [1.772, 1.78, 1.789], "mean_distance_from_O_to_its_3_nearest_Si_Å": [1.837, 1.845, 1.854]}, "charge_+1": {"change_in_formation_energy_meV": [8, 0, -10], "the_same_at_the_conduction_band_meV": [-1, 0, -1], "mean_distance_from_P_to_its_3_nearest_C_Å": [1.826, 1.835, 1.845], "mean_distance_from_O_to_its_3_nearest_Si_Å": [1.797, 1.806, 1.814]}, "(+3/+2)_above_the_valence_band_eV": [0.328, 0.303, 0.281], "(+2/+1)_above_the_valence_band_eV": [1.037, 1.017, 0.998]}, "biaxial_strain_on_(0 0 1)_unless_another_is_named": {"strain_%": [-2.0, -1.0, 0.0, 1.0, 2.0], "stress_GPa": [-9.89, -4.78, 0.0, 4.47, 8.65], "volume_change_per_unit_strain": 1.33, "band_gap_eV": [2.02, 2.123, 2.224, 2.052, 1.89], "rise_of_the_valence_top_beyond_its_mean_slope_meV": [89, 42, 0, 77, 153], "what_spin–orbit_coupling_would_add_to_that_rise_meV": [0, 0, 0, -4, -4], "charge_+3": {"change_in_formation_energy_meV": [172, 87, 0, 253, 481], "the_same_at_the_conduction_band_meV": [-439, -215, 0, -262, -520], "mean_distance_from_O_to_its_3_nearest_Si_Å": [1.886, 1.89, 1.894, 1.898, 1.903], "mean_distance_from_P_to_its_3_nearest_C_Å": [1.716, 1.721, 1.726, 1.731, 1.737]}, "charge_+2": {"change_in_formation_energy_meV": [126, 66, 0, 156, 294], "the_same_at_the_conduction_band_meV": [-281, -135, 0, -187, -373], "mean_distance_from_P_to_its_3_nearest_C_Å": [1.766, 1.773, 1.78, 1.788, 1.795], "mean_distance_from_O_to_its_3_nearest_Si_Å": [1.831, 1.838, 1.845, 1.853, 1.861]}, "charge_+1": {"change_in_formation_energy_meV": [53, 38, 0, 60, 104], "the_same_at_the_conduction_band_meV": [-150, -62, 0, -111, -230], "mean_distance_from_P_to_its_3_nearest_C_Å": [1.82, 1.827, 1.835, 1.844, 1.852], "mean_distance_from_O_to_its_3_nearest_Si_Å": [1.791, 1.798, 1.806, 1.814, 1.822]}, "(+3/+2)_above_the_valence_band_eV": [0.257, 0.283, 0.303, 0.207, 0.116], "(+2/+1)_above_the_valence_band_eV": [0.944, 0.989, 1.017, 0.921, 0.826]}, "uniaxial_stress_along_[1 1 0]_unless_another_is_named": {"strain_%": [-1.0, 0.0, 1.0], "stress_GPa": [-5.02, 0.0, 4.76], "volume_change_per_unit_strain": 0.7, "band_gap_eV": [2.122, 2.224, 2.128], "rise_of_the_valence_top_beyond_its_mean_slope_meV": [70, 0, 40], "what_spin–orbit_coupling_would_add_to_that_rise_meV": [-5, 0, -4], "charge_+3": {"direction": ["[1 1 0]", null, "[1 -1 0]"], "change_in_formation_energy_meV": [148, 0, 87], "the_same_at_the_conduction_band_meV": [-157, 0, -200], "mean_distance_from_O_to_its_3_nearest_Si_Å": [1.885, 1.894, 1.89], "mean_distance_from_P_to_its_3_nearest_C_Å": [1.721, 1.726, 1.727]}, "charge_+2": {"direction": ["[1 -1 0]", null, "[1 1 0]"], "change_in_formation_energy_meV": [66, 0, 14], "the_same_at_the_conduction_band_meV": [-138, 0, -178], "mean_distance_from_P_to_its_3_nearest_C_Å": [1.775, 1.78, 1.783], "mean_distance_from_O_to_its_3_nearest_Si_Å": [1.838, 1.845, 1.846]}, "charge_+1": {"direction": ["[1 -1 0]", null, "[1 1 0]"], "change_in_formation_energy_meV": [-16, 0, -60], "the_same_at_the_conduction_band_meV": [-118, 0, -155], "mean_distance_from_P_to_its_3_nearest_C_Å": [1.83, 1.835, 1.839], "mean_distance_from_O_to_its_3_nearest_Si_Å": [1.799, 1.806, 1.808]}, "(+3/+2)_above_the_valence_band_eV": [0.22, 0.303, 0.23], "(+2/+1)_above_the_valence_band_eV": [0.935, 1.017, 0.944]}}, "run_times": ["HSE06 relaxation and search for lower states of the perfect supercell, in the DFT code (256 atoms): 37 s on one H200.", "HSE06 relaxation and search for lower states, in the DFT code, 3 runs (256 atoms): 905 to 1,551 s each on 16 vCPUs (AMD EPYC, Intel Xeon).", "HSE06 relaxations and searches for lower states under strain of the perfect supercell, in the DFT code, 3 runs (256 atoms): 50 to 97 s each on one H200.", "HSE06 relaxations and searches for lower states under strain of the perfect supercell, in the DFT code (256 atoms): 57 s on one H100.", "HSE06 relaxations and searches for lower states under strain, in the DFT code, 3 runs (256 atoms): 9,419 to 14,028 s each on 16 vCPUs (Intel Xeon).", "DD-r²SCAN relaxation and search for lower states of the perfect supercell, in the DFT code (256 atoms): 44 s on one H200.", "DD-r²SCAN relaxation and search for lower states, in the DFT code, 3 runs (256 atoms): 41 to 49 s each on one H100.", "r²SCAN relaxation and search for lower states of the perfect supercell, in the DFT code (256 atoms): 160 s on 8 vCPUs (AMD EPYC).", "r²SCAN relaxation and search for lower states, in the DFT code, 3 runs (256 atoms): 190 to 396 s each on 8 vCPUs (AMD EPYC, Intel Xeon)."]}